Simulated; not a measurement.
{"material": "Pm-3m MgAg(111) on Fm-3m ZrO₂(111)", "family": "metals on semiconductors and insulators", "design": {"substrate": "ZrO2 Fm-3m", "film": "MgAg", "fit": 1}, "method": "One abrupt interface between two stoichiometric slabs in vacuum, at 0 K, with the film strained to the substrate. Indices are on the axes of each space group's standard setting. Each crystal was relaxed beforehand in r²SCAN+rVV10 in VASP. The learned potential PET-MAD ranked its faces and endings, and with D3 chose the arrangement, and but for magnetic metals and some other magnets set the film's thinning and inner displacements and each slab's far face, which DFT holds as they are. r²SCAN+rVV10 in our DFT code (PAW, 480 eV, dipole correction) relaxed up to 6 Å on each side of the interface, and the same atoms of each slab alone, for up to three pairs of endings. The values are those of the pair with the highest work of separation less the cost of its two cuts, which is the potential's less what the bare slabs gain in DFT. Band edges are those of the unstrained bulk crystals in HSE06, plus any spin–orbit shift from r²SCAN in VASP, lined up by the atoms' potentials in each slab's middle, and followed to the interface along any field there.", "check_against_measurements": {"summary": "The barriers were compared with published measurements on 249 pairs, whatever face was measured and with a pair's two barriers related by its measured gap, and were 0.45 eV off for electrons and 0.53 for holes (root mean square), with the largest misses on wide gaps. Their differences between two substrates under one metal beat predicting none, though for electrons only narrowly without the gaps of over 5 eV, but those between two metals on one substrate didn't: they were 0.44 eV off against 0.38, though 70% of those measured at 0.2 eV or more had the right sign. The works were compared with those of 62 pairs, mostly from liquid drops on ceramics or glass and then raised by 28% (the median by which the solid metals' calculated surface energies exceed their liquids' measured surface tensions), and were 0.76 J/m² too high on average, most of all on nitrides, SiC and diamond, and their differences were worse than predicting none (1.04 against 0.54 J/m²). The dipole is unchecked. Where two metals' barriers were calculated to differ by 0.65 eV or more, the measured difference was typically a third of that, so a ranking of metals is the calculation's, and may not hold in real contacts. The 25 electron barriers that were calculated at 0.6 eV or less, with 1.5 eV or more for holes, were 0.5 eV too low on average. About a fifth of the library was added after this comparison: most of its magnets, ordered alloys and semimetals, every crystal of over 24 atoms, and those with Pr, Nd or a noble gas. Eleven electron barriers with those metals, seven of them Cr's, were then 0.77 eV off, or 0.43 without Cr on BN, which was 2.2 eV too low. Three more were stopped unfinished.", "properties": {"electron barrier": {"bar": "missed, with an error in a change of substrate of 0.63 eV, against a bar of 0.40 and 1.31 for predicting no change", "least_change_taken_as_resolved": "0.65 eV"}, "hole barrier": {"bar": "missed, with an error in a change of substrate of 0.80 eV, against a bar of 0.40 and 1.71 for predicting no change", "least_change_taken_as_resolved": "0.8 eV"}}, "failed": {"a barrier's change between two metals on one substrate": "an error of 0.44 eV, against a bar of 0.40 and 0.38 for predicting no change", "work of separation": "an error in a change of 1.04 J/m², against a bar of 0.45 and 0.54 for predicting no change"}}, "known_limit": "Against measurements of liquid metals on crystals with a gap, this method's works of separation did worse than predicting no change. They are those of ideal, clean faces, and can be many times the measured ones, above all on diamond, SiC and nitrides. Our DFT code often warns that a k-mesh, which is shifted off Γ, lacks the crystal's symmetry. For 107 bulk crystals with that warning, the HSE06 gaps were within 0.1 eV of VASP's. Its effect on the slabs is untested.", "warnings": ["Nothing tests how far the two crystals would react in time, or whether this interface could be grown. Other faces, endings or oxygen contents can give very different values."], "caution": "Some of these results are doubtful; see the notes after them.", "substrate": {"formula": "ZrO2", "space_group": "Fm-3m", "lattice_lengths_A": [5.081, 5.081, 5.081], "face": "(111)", "cells_in_the_ending": 1, "outer_planes_before_relaxing": "O, Zr at 0.7 Å, O at 1.5 Å, O at 2.9 Å", "on_the_relaxed_bare_face": "each element's outermost atom lies at a depth of 0.0 Å for O and 0.8 Å for Zr", "hse06_gap_eV": 5.0, "r2scan_rvv10_gap_without_spin_orbit_coupling_eV": 3.89, "spin_orbit_coupling_included": true, "bare_ionisation_energy_eV": 7.88, "bare_electron_affinity_eV": 2.89}, "film": {"formula": "MgAg", "space_group": "Pm-3m", "lattice_lengths_A": [3.286, 3.286, 3.286], "face": "(111)", "cells_in_the_ending": 1, "outer_planes_before_relaxing": "Mg, Ag at 0.9 Å, Mg at 1.9 Å, Ag at 2.8 Å", "on_the_relaxed_bare_face": "each element's outermost atom lies at a depth of 0.0 Å for Mg and 0.9 Å for Ag", "note": "The lattice lengths are the unstrained crystal's, and the bare levels the strained film's.", "bare_work_function_eV": 3.5}, "fit": "4 cells of MgAg(111) on 7 of ZrO₂(111), with [1-10] along [2-31], in 78.2 Å² and 203 atoms; the film is strained by +2.3% and +2.3% in the plane and −0.8% along its normal", "values": {"electron_barrier_eV": 0.32, "hole_barrier_eV": 4.67, "work_of_separation_J_per_m2": 0.78, "shortest_distance_across_A": 1.99, "interface_dipole_eV": 0.3}, "standard_errors": {"electron_barrier_eV": 0.2, "hole_barrier_eV": 0.2, "interface_dipole_eV": 0.2}, "definitions": {"electron_barrier_eV": "The substrate's conduction edge less the Fermi level.", "hole_barrier_eV": "The Fermi level less the substrate's valence edge.", "work_of_separation_J_per_m2": "The energy to part the interface into two relaxed slabs, with the film still strained.", "shortest_distance_across_A": "The shortest distance between an atom of the substrate and one of the film.", "interface_dipole_eV": "How far joining raises the film's levels against the substrate's, from where a common vacuum level puts them.", "standard_errors": "Rough allowances for tied endings, a field in a slab, charge in r²SCAN's bands or a semimetal's gap on the k-mesh. They aren't statistical, and leave out the method's own error."}, "search": ["the learned potential PET-MAD, with D3's dispersion, relaxed 32 placings of 2 pairs of endings, and has a work of separation of 1.29 J/m² for this one", "ZrO₂ ends, before relaxing and in one cell of its face, in O, Zr at 0.7 Å, O at 1.5 Å, O at 2.9 Å", "MgAg ends, before relaxing and in one cell of its face, in Mg, Ag at 0.9 Å, Mg at 1.9 Å, Ag at 2.8 Å"], "other_endings": ["in the same DFT with MgAg ending in Ag, Mg at 0.9 Å, Ag at 1.9 Å, Mg at 2.8 Å, which ranks 0.11 J/m² behind: electron barrier 0.46 eV, hole barrier 4.53 eV, dipole +0.60 eV and work of separation 0.68 J/m², with a bare work function of 3.95 eV for MgAg and Mg–O nearest across (its joined cell's furthest atom, of O, moved 0.73 Å; less sure, for charge in r²SCAN's own bands)"], "bonding": "shortest distance across 1.99 Å (Mg–O, the film's atom first); contacts within 1.17 times their covalent radii and 0.7 Å of both atoms' shortest: Mg–O 5.1 per nm² at 1.99–2.03 Å", "structure": {"cell_A": [[-1.796, 9.334, 0.0], [-7.185, -6.223, 0.0], [0.0, 0.0, 46.08]], "symbols": "O Zr O O Zr O O Zr O O Zr O O Zr O O Zr O O Zr O O Zr O O Zr O O Zr O O Zr O O Zr O O Zr O O Zr O O Zr O O Zr O O Zr O O Zr O O Zr O O Zr O O Zr O O Zr O O Zr O O Zr O O Zr O O Zr O O Zr O O Zr O O Zr O O Zr O O Zr O O Zr O O Zr O O Zr O O Zr O O Zr O O Zr O O Zr O O Zr O O Zr O O Zr O O Zr O O Zr O O Zr O O Zr O O Zr O O Zr O O Zr O O Zr O Ag Mg Ag Mg Ag Mg Ag Mg Ag Mg Ag Mg Ag Mg Ag Mg Ag Mg Ag Mg Ag Mg Ag Mg Ag Mg Ag Mg Ag Mg Ag Mg Ag Mg Ag Mg Ag Mg Ag Mg Ag Mg Ag Mg Ag Mg Ag Mg Ag Mg Ag Mg Ag Mg Ag Mg", "substrate_atoms": 147, "positions_from_the_learned_potential_A": [[-5.39, -1.04, 6.52], [-5.39, -3.12, 7.32], [-3.59, -2.08, 8.06], [-5.39, -3.11, 9.46], [-3.6, -2.08, 10.21], [-5.39, -1.04, 10.94], [-3.59, -2.07, 12.41], [-5.39, -1.04, 13.14], [-5.39, -3.11, 13.87], [-5.39, -1.04, 15.34], [-5.39, -3.11, 16.07], [-3.59, -2.07, 16.81], [-5.39, -3.11, 18.27], [-3.59, -2.07, 19.01], [-5.39, -1.04, 19.74], [-3.59, -2.07, 21.23], [-5.4, -1.04, 21.89], [-5.38, -3.09, 22.7], [-5.5, -1.07, 24.23], [-5.3, -3.13, 24.84], [-3.54, -2.09, 25.61], [-7.18, 2.07, 6.52], [-7.19, -0.01, 7.32], [-5.39, 1.04, 8.06], [-7.18, -0.0, 9.46], [-5.39, 1.03, 10.21], [-7.18, 2.07, 10.94], [-5.39, 1.04, 12.41], [-7.19, 2.07, 13.14], [-7.19, 0.0, 13.87], [-7.19, 2.07, 15.34], [-7.19, 0.0, 16.07], [-5.39, 1.04, 16.81], [-7.19, 0.0, 18.27], [-5.39, 1.04, 19.01], [-7.19, 2.07, 19.74], [-5.37, 1.04, 21.23], [-7.17, 2.09, 21.86], [-7.15, 0.09, 22.73], [-7.2, 2.14, 24.36], [-7.2, 0.02, 24.83], [-5.28, 0.93, 25.82], [-3.59, 2.07, 6.52], [-3.59, -0.01, 7.32], [-1.79, 1.04, 8.06], [-3.59, -0.0, 9.46], [-1.8, 1.03, 10.21], [-3.59, 2.07, 10.94], [-1.8, 1.04, 12.41], [-3.59, 2.07, 13.14], [-3.59, 0.0, 13.87], [-3.59, 2.07, 15.34], [-3.59, 0.0, 16.07], [-1.8, 1.04, 16.81], [-3.59, 0.0, 18.27], [-1.8, 1.04, 19.01], [-3.59, 2.07, 19.74], [-1.81, 1.04, 21.27], [-3.61, 2.06, 21.9], [-3.64, -0.05, 22.74], [-3.65, 2.05, 24.13], [-3.59, -0.03, 24.82], [-1.83, 1.02, 25.61], [-5.39, 5.19, 6.52], [-5.39, 3.1, 7.32], [-3.59, 4.15, 8.06], [-5.39, 3.11, 9.46], [-3.6, 4.15, 10.21], [-5.39, 5.18, 10.94], [-3.59, 4.15, 12.41], [-5.39, 5.19, 13.14], [-5.39, 3.11, 13.87], [-5.39, 5.19, 15.34], [-5.39, 3.11, 16.07], [-3.59, 4.15, 16.81], [-5.39, 3.11, 18.27], [-3.59, 4.15, 19.01], [-5.39, 5.19, 19.74], [-3.57, 4.13, 21.28], [-5.39, 5.19, 21.88], [-5.44, 3.09, 22.71], [-5.38, 5.18, 24.06], [-5.35, 3.16, 24.83], [-3.57, 4.16, 25.61], [-7.18, -4.15, 6.52], [-1.8, 9.33, 7.32], [-7.18, 4.15, 8.06], [-8.98, 3.11, 9.46], [-7.19, 4.15, 10.21], [-7.18, -4.15, 10.94], [-7.19, 4.15, 12.41], [-7.19, -4.15, 13.14], [-0.0, 0.0, 13.87], [-7.19, -4.15, 15.34], [-0.0, 0.0, 16.07], [-7.19, 4.15, 16.81], [-0.0, 0.0, 18.27], [-7.19, 4.15, 19.01], [-7.19, -4.15, 19.74], [-7.19, 4.16, 21.23], [-7.16, -4.14, 21.9], [-8.96, 3.1, 22.68], [-7.06, -4.21, 24.24], [-0.15, -0.04, 24.75], [-6.72, 4.43, 25.99], [-1.79, 5.19, 6.52], [-1.8, 3.1, 7.32], [-7.18, -2.08, 8.06], [-1.8, 3.11, 9.46], [-7.19, -2.08, 10.21], [-1.8, 5.18, 10.94], [-7.19, -2.07, 12.41], [-1.8, 5.19, 13.14], [-1.8, 3.11, 13.87], [-1.8, 5.19, 15.34], [-1.8, 3.11, 16.07], [-7.19, -2.07, 16.81], [-1.8, 3.11, 18.27], [-7.19, -2.07, 19.01], [-1.8, 5.19, 19.74], [-7.2, -2.05, 21.27], [-1.81, 5.21, 21.91], [-1.75, 3.09, 22.76], [-1.76, 5.27, 24.13], [-1.83, 3.08, 24.81], [-7.43, -2.12, 25.83], [-1.79, -1.04, 6.52], [-3.59, 6.21, 7.32], [-1.79, 7.26, 8.06], [-3.59, 6.22, 9.46], [-1.8, 7.26, 10.21], [-1.8, -1.04, 10.94], [-1.8, 7.26, 12.41], [-1.8, -1.04, 13.14], [-3.59, 6.22, 13.87], [-1.8, -1.04, 15.34], [-3.59, 6.22, 16.07], [-1.8, 7.26, 16.81], [-3.59, 6.22, 18.27], [-1.8, 7.26, 19.01], [-1.8, -1.04, 19.74], [-1.8, 7.25, 21.24], [-1.81, -1.05, 21.86], [-3.59, 6.22, 22.69], [-1.77, -1.05, 24.08], [-3.61, 6.19, 24.83], [-1.91, 7.35, 25.81], [-6.57, 2.47, 39.56], [-2.08, 8.18, 38.89], [-6.58, -4.79, 38.19], [-6.58, 2.47, 36.96], [-2.09, 8.17, 36.07], [-6.58, -4.79, 35.23], [-6.58, 2.47, 34.24], [-2.09, 8.17, 33.29], [-6.58, -4.81, 32.39], [-6.54, 2.46, 31.54], [-2.06, 8.27, 30.43], [-6.64, -4.68, 29.53], [-6.7, 2.54, 28.91], [-1.84, 7.65, 27.76], [-5.68, -2.19, 39.56], [-1.19, 3.51, 38.89], [-7.47, -0.12, 38.19], [-5.68, -2.2, 36.96], [-1.19, 3.51, 36.07], [-7.48, -0.12, 35.23], [-5.68, -2.2, 34.24], [-1.19, 3.51, 33.29], [-7.49, -0.12, 32.5], [-5.72, -2.21, 31.52], [-1.29, 3.5, 30.37], [-7.44, -0.11, 29.77], [-5.46, -2.12, 28.87], [-7.88, -2.19, 27.75], [-2.98, 5.58, 39.56], [-5.68, 5.07, 38.89], [-2.98, -1.67, 38.19], [-2.99, 5.58, 36.96], [-5.68, 5.06, 36.07], [-2.99, -1.68, 35.23], [-2.99, 5.58, 34.24], [-5.68, 5.06, 33.29], [-3.0, -1.66, 32.32], [-2.98, 5.61, 31.48], [-5.67, 5.08, 30.43], [-2.84, -1.68, 29.42], [-3.04, 5.42, 28.78], [-5.87, 4.96, 27.73], [-2.08, 0.92, 39.56], [-4.78, 0.4, 38.89], [-3.88, 2.99, 38.19], [-2.09, 0.91, 36.96], [-4.78, 0.39, 36.07], [-3.88, 2.99, 35.23], [-2.09, 0.91, 34.24], [-4.78, 0.4, 33.29], [-3.86, 2.99, 32.36], [-2.07, 0.93, 31.42], [-4.69, 0.33, 30.45], [-3.94, 2.92, 29.5], [-2.09, 0.93, 28.63], [-5.2, 0.57, 27.77]], "relaxed_positions_A": [[-5.39, -1.04, 6.52], [-5.39, -3.12, 7.32], [-3.59, -2.08, 8.06], [-5.39, -3.11, 9.46], [-3.6, -2.08, 10.21], [-5.39, -1.04, 10.94], [-3.59, -2.07, 12.41], [-5.39, -1.04, 13.14], [-5.39, -3.11, 13.87], [-5.39, -1.04, 15.34], [-5.39, -3.11, 16.07], [-3.59, -2.07, 16.81], [-5.39, -3.11, 18.27], [-3.59, -2.07, 19.01], [-5.39, -1.04, 19.74], [-3.59, -2.07, 21.19], [-5.42, -1.04, 21.96], [-5.38, -3.07, 22.68], [-5.54, -1.07, 24.24], [-5.29, -3.14, 24.93], [-3.51, -2.06, 25.5], [-7.18, 2.07, 6.52], [-7.19, -0.01, 7.32], [-5.39, 1.04, 8.06], [-7.18, -0.0, 9.46], [-5.39, 1.03, 10.21], [-7.18, 2.07, 10.94], [-5.39, 1.04, 12.41], [-7.19, 2.07, 13.14], [-7.19, 0.0, 13.87], [-7.19, 2.07, 15.34], [-7.19, 0.0, 16.07], [-5.39, 1.04, 16.81], [-7.19, 0.0, 18.27], [-5.39, 1.04, 19.01], [-7.19, 2.07, 19.74], [-5.35, 1.04, 21.19], [-7.17, 2.08, 21.94], [-7.14, 0.1, 22.7], [-7.21, 2.14, 24.34], [-7.21, -0.0, 24.95], [-5.25, 0.98, 25.76], [-3.59, 2.07, 6.52], [-3.59, -0.01, 7.32], [-1.79, 1.04, 8.06], [-3.59, -0.0, 9.46], [-1.8, 1.03, 10.21], [-3.59, 2.07, 10.94], [-1.8, 1.04, 12.41], [-3.59, 2.07, 13.14], [-3.59, 0.0, 13.87], [-3.59, 2.07, 15.34], [-3.59, 0.0, 16.07], [-1.8, 1.04, 16.81], [-3.59, 0.0, 18.27], [-1.8, 1.04, 19.01], [-3.59, 2.07, 19.74], [-1.82, 1.03, 21.25], [-3.61, 2.06, 21.94], [-3.65, -0.08, 22.73], [-3.67, 2.05, 24.06], [-3.61, -0.03, 24.83], [-1.86, 1.04, 25.53], [-5.39, 5.19, 6.52], [-5.39, 3.1, 7.32], [-3.59, 4.15, 8.06], [-5.39, 3.11, 9.46], [-3.6, 4.15, 10.21], [-5.39, 5.18, 10.94], [-3.59, 4.15, 12.41], [-5.39, 5.19, 13.14], [-5.39, 3.11, 13.87], [-5.39, 5.19, 15.34], [-5.39, 3.11, 16.07], [-3.59, 4.15, 16.81], [-5.39, 3.11, 18.27], [-3.59, 4.15, 19.01], [-5.39, 5.19, 19.74], [-3.57, 4.11, 21.26], [-5.39, 5.2, 21.93], [-5.46, 3.09, 22.69], [-5.4, 5.16, 24.04], [-5.36, 3.14, 24.87], [-3.54, 4.14, 25.52], [-7.18, -4.15, 6.52], [-1.8, 9.33, 7.32], [-7.18, 4.15, 8.06], [-8.98, 3.11, 9.46], [-7.19, 4.15, 10.21], [-7.18, -4.15, 10.94], [-7.19, 4.15, 12.41], [-7.19, -4.15, 13.14], [0.0, 0.0, 13.87], [-7.19, -4.15, 15.34], [0.0, 0.0, 16.07], [-7.19, 4.15, 16.81], [0.0, 0.0, 18.27], [-7.19, 4.15, 19.01], [-7.19, -4.15, 19.74], [-7.18, 4.18, 21.2], [-7.14, -4.15, 21.97], [-8.95, 3.1, 22.66], [-7.0, -4.24, 24.23], [-0.15, -0.05, 24.81], [-6.61, 4.45, 26.0], [-1.79, 5.19, 6.52], [-1.8, 3.1, 7.32], [-7.18, -2.08, 8.06], [-1.8, 3.11, 9.46], [-7.19, -2.08, 10.21], [-1.8, 5.18, 10.94], [-7.19, -2.07, 12.41], [-1.8, 5.19, 13.14], [-1.8, 3.11, 13.87], [-1.8, 5.19, 15.34], [-1.8, 3.11, 16.07], [-7.19, -2.07, 16.81], [-1.8, 3.11, 18.27], [-7.19, -2.07, 19.01], [-1.8, 5.19, 19.74], [-7.2, -2.06, 21.23], [-1.79, 5.21, 21.96], [-1.73, 3.09, 22.76], [-1.74, 5.3, 24.08], [-1.85, 3.07, 24.82], [-7.48, -2.13, 25.78], [-1.79, -1.04, 6.52], [-3.59, 6.21, 7.32], [-1.79, 7.26, 8.06], [-3.59, 6.22, 9.46], [-1.8, 7.26, 10.21], [-1.8, -1.04, 10.94], [-1.8, 7.26, 12.41], [-1.8, -1.04, 13.14], [-3.59, 6.22, 13.87], [-1.8, -1.04, 15.34], [-3.59, 6.22, 16.07], [-1.8, 7.26, 16.81], [-3.59, 6.22, 18.27], [-1.8, 7.26, 19.01], [-1.8, -1.04, 19.74], [-1.81, 7.24, 21.21], [-1.81, -1.06, 21.9], [-3.61, 6.21, 22.67], [-1.74, -1.04, 24.05], [-3.59, 6.19, 24.85], [-1.95, 7.3, 25.77], [-6.58, 2.47, 39.58], [-2.1, 8.17, 38.91], [-6.59, -4.79, 38.21], [-6.59, 2.47, 36.98], [-2.1, 8.17, 36.1], [-6.59, -4.8, 35.25], [-6.59, 2.46, 34.26], [-2.1, 8.17, 33.32], [-6.59, -4.83, 32.33], [-6.53, 2.44, 31.52], [-2.05, 8.27, 30.51], [-6.66, -4.7, 29.46], [-6.73, 2.52, 28.86], [-1.86, 7.66, 27.75], [-5.69, -2.2, 39.58], [-1.2, 3.51, 38.91], [-7.49, -0.12, 38.21], [-5.69, -2.2, 36.98], [-1.2, 3.5, 36.1], [-7.49, -0.13, 35.25], [-5.69, -2.2, 34.26], [-1.2, 3.5, 33.32], [-7.51, -0.14, 32.49], [-5.75, -2.22, 31.49], [-1.32, 3.5, 30.42], [-7.44, -0.11, 29.75], [-5.43, -2.14, 28.78], [-7.85, -2.18, 27.74], [-2.99, 5.58, 39.58], [-5.69, 5.06, 38.91], [-2.99, -1.68, 38.21], [-3.0, 5.58, 36.98], [-5.69, 5.06, 36.1], [-3.0, -1.68, 35.25], [-3.0, 5.58, 34.26], [-5.69, 5.06, 33.32], [-3.02, -1.69, 32.26], [-2.99, 5.6, 31.47], [-5.69, 5.07, 30.51], [-2.82, -1.69, 29.38], [-3.06, 5.39, 28.73], [-5.84, 4.96, 27.78], [-2.09, 0.91, 39.58], [-4.79, 0.4, 38.91], [-3.89, 2.99, 38.21], [-2.1, 0.91, 36.98], [-4.79, 0.39, 36.1], [-3.89, 2.98, 35.25], [-2.1, 0.91, 34.26], [-4.79, 0.39, 33.32], [-3.85, 2.98, 32.31], [-2.08, 0.92, 31.43], [-4.68, 0.29, 30.49], [-3.97, 2.89, 29.46], [-2.1, 0.92, 28.6], [-5.22, 0.56, 27.74]], "largest_force_eV_per_A": 0.046}, "notes_on_the_results": {"warnings": ["The Fermi level has reached r²SCAN's own conduction band, whose carriers hold it back, so the barriers are less sure. The edges are read just behind the relaxed atoms."]}, "run_times": ["structure search with the learned potential PET-MAD and D3 (203 atoms): 333 s on 16 vCPUs (Intel Xeon).", "r²SCAN+rVV10 potentials and edges of a bulk crystal in our DFT code (3 atoms): 3 s on 16 vCPUs (AMD EPYC).", "HSE06 band edges of a bulk crystal in our DFT code (3 atoms): 7 s on 16 vCPUs (Intel Xeon).", "r²SCAN+rVV10 relaxation of a slab in our DFT code, 5 runs (56 to 203 atoms): 36 to 668 s each on 16 vCPUs (AMD EPYC).", "r²SCAN+rVV10 single point of a slab in our DFT code, 2 runs (203 atoms): 279 to 280 s each on 60 vCPUs (AMD EPYC).", "r²SCAN+rVV10 single point of a slab in our DFT code, 3 runs (56 to 147 atoms): 26 to 155 s each on 16 vCPUs (AMD EPYC)."]}